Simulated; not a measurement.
{"material": "P6₂22 NbGe₂(0001) on P-3m1 GeSb₄Te₇(0001)", "family": "metals on semiconductors and insulators", "design": {"substrate": "GeSb4Te7", "film": "NbGe2", "fit": 1}, "method": "Our DFT code. r²SCAN+rVV10 with PAW at 480 eV and a dipole correction, on two stoichiometric slabs that meet at one interface, in vacuum. A metal's slab is about 12 Å thick, and another's about 18 to 22 Å, or less in the densest crystals. The learned potential PET-MAD, with D3, thins the strained film, relaxes each slab's far face, and searches the placings of a few stored endings. It moves a magnetic metal, and some other magnets, only as a whole, and those thin as a usual metal does. For up to three pairs of endings, DFT then relaxes up to 6 Å on each side of the interface, with the rest of the film rigid, and the same atoms of each slab alone. The values are those of the pair with the highest work of separation less the cost of its two cuts, which is the potential's less what the bare slabs gain in DFT. Band edges are the unstrained bulk crystals' in HSE06, plus spin–orbit shifts from r²SCAN in VASP where an element is as heavy as Cu (in a magnet, only with Se, Br, Te or I). They are lined up by the atoms' potentials in each slab's middle, and followed to the interface along any field there. Where a metal's carriers enter r²SCAN's own bands, they are read just behind the relaxed atoms. The crystals were relaxed once beforehand in VASP's r²SCAN+rVV10, and PET-MAD ranked their faces.", "check_against_measurements": {"summary": "The barriers were compared with published measurements on 249 pairs, whatever face was measured and with a pair's two barriers related by its measured gap, and were 0.45 eV off for electrons and 0.53 for holes (root mean square), with the largest misses on wide gaps. Their differences between two substrates under one metal beat predicting none, though for electrons only narrowly without the gaps of over 5 eV, but those between two metals on one substrate didn't: they were 0.44 eV off against 0.38, though 70% of those measured at 0.2 eV or more had the right sign. The works were compared with those of 62 pairs, mostly from liquid drops on ceramics or glass and then raised by 28% (the median by which the solid metals' calculated surface energies exceed their liquids' measured surface tensions), and were 0.76 J/m² too high on average, most of all on nitrides, SiC and diamond, and their differences were worse than predicting none (1.04 against 0.54 J/m²). The dipole is unchecked. Where two metals' barriers were calculated to differ by 0.65 eV or more, the measured difference was typically a third of that, so a ranking of metals is the calculation's, and may not hold in real contacts. The 25 electron barriers that were calculated at 0.6 eV or less, with 1.5 eV or more for holes, were 0.5 eV too low on average. About a fifth of the library was added after this comparison: most of its magnets, ordered alloys and semimetals, every crystal of over 24 atoms, and those with Pr, Nd or a noble gas. Eleven electron barriers with those metals, seven of them Cr's, were then 0.77 eV off, or 0.43 without Cr on BN, which was 2.2 eV too low. Three more were stopped unfinished.", "properties": {"electron barrier": {"bar": "missed, with an error in a change of substrate of 0.63 eV, against a bar of 0.40 and 1.31 for predicting no change", "least_change_taken_as_resolved": "0.65 eV"}, "hole barrier": {"bar": "missed, with an error in a change of substrate of 0.80 eV, against a bar of 0.40 and 1.71 for predicting no change", "least_change_taken_as_resolved": "0.8 eV"}}, "failed": {"a barrier's change between two metals on one substrate": "an error of 0.44 eV, against a bar of 0.40 and 0.38 for predicting no change", "work of separation": "an error in a change of 1.04 J/m², against a bar of 0.45 and 0.54 for predicting no change"}}, "known_limit": "Against measurements of liquid metals on crystals with a gap, this method's works of separation did worse than predicting no change. They are those of ideal, clean faces, and can be many times the measured ones, above all on diamond, SiC and nitrides.", "no_result": "The band edges of bulk GeSb₄Te₇ couldn't be calculated, so no DFT was run on the interface. The electrons did not reach self-consistency.", "run_times": ["structure search with the learned potential PET-MAD and D3 (102 atoms): 165 s on 16 vCPUs (AMD EPYC).", "r²SCAN+rVV10 potentials and edges of a bulk crystal in our DFT code (12 atoms): 17 s on 16 vCPUs (AMD EPYC).", "HSE06 band edges of a bulk crystal in our DFT code (12 atoms): 36 s on 16 vCPUs (AMD EPYC).", "a step, with no result: 393 s on 16 vCPUs (AMD EPYC)."]}